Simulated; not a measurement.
{"material": "Fm-3m VH₂(111) on Fm-3m SrO(100)", "family": "metals on semiconductors and insulators", "design": {"substrate": "SrO", "film": "VH2", "fit": 1}, "method": "One abrupt interface between two stoichiometric slabs in vacuum, at 0 K, with the film strained to the substrate. Indices are on the axes of each space group's standard setting. Each crystal was relaxed beforehand in r²SCAN+rVV10 in VASP. The learned potential PET-MAD ranked its faces and endings, and with D3 chose the arrangement, and but for magnetic metals and some other magnets set the film's thinning and inner displacements and each slab's far face, which DFT holds as they are. r²SCAN+rVV10 in our DFT code (PAW, 480 eV, dipole correction) relaxed up to 6 Å on each side of the interface, and the same atoms of each slab alone, for up to three pairs of endings. The values are those of the pair with the highest work of separation less the cost of its two cuts, which is the potential's less what the bare slabs gain in DFT. Band edges are those of the unstrained bulk crystals in HSE06, plus any spin–orbit shift from r²SCAN in VASP, lined up by the atoms' potentials in each slab's middle, and followed to the interface along any field there.", "check_against_measurements": {"summary": "The barriers were compared with published measurements on 249 pairs, whatever face was measured and with a pair's two barriers related by its measured gap, and were 0.45 eV off for electrons and 0.53 for holes (root mean square), with the largest misses on wide gaps. Their differences between two substrates under one metal beat predicting none, though for electrons only narrowly without the gaps of over 5 eV, but those between two metals on one substrate didn't: they were 0.44 eV off against 0.38, though 70% of those measured at 0.2 eV or more had the right sign. The works were compared with those of 62 pairs, mostly from liquid drops on ceramics or glass and then raised by 28% (the median by which the solid metals' calculated surface energies exceed their liquids' measured surface tensions), and were 0.76 J/m² too high on average, most of all on nitrides, SiC and diamond, and their differences were worse than predicting none (1.04 against 0.54 J/m²). The dipole is unchecked. Where two metals' barriers were calculated to differ by 0.65 eV or more, the measured difference was typically a third of that, so a ranking of metals is the calculation's, and may not hold in real contacts. The 25 electron barriers that were calculated at 0.6 eV or less, with 1.5 eV or more for holes, were 0.5 eV too low on average. About a fifth of the library was added after this comparison: most of its magnets, ordered alloys and semimetals, every crystal of over 24 atoms, and those with Pr, Nd or a noble gas. Eleven electron barriers with those metals, seven of them Cr's, were then 0.77 eV off, or 0.43 without Cr on BN, which was 2.2 eV too low. Three more were stopped unfinished.", "properties": {"electron barrier": {"bar": "missed, with an error in a change of substrate of 0.63 eV, against a bar of 0.40 and 1.31 for predicting no change", "least_change_taken_as_resolved": "0.65 eV"}, "hole barrier": {"bar": "missed, with an error in a change of substrate of 0.80 eV, against a bar of 0.40 and 1.71 for predicting no change", "least_change_taken_as_resolved": "0.8 eV"}}, "failed": {"a barrier's change between two metals on one substrate": "an error of 0.44 eV, against a bar of 0.40 and 0.38 for predicting no change", "work of separation": "an error in a change of 1.04 J/m², against a bar of 0.45 and 0.54 for predicting no change"}}, "known_limit": "Against measurements of liquid metals on crystals with a gap, this method's works of separation did worse than predicting no change. They are those of ideal, clean faces, and can be many times the measured ones, above all on diamond, SiC and nitrides. Our DFT code often warns that a k-mesh, which is shifted off Γ, lacks the crystal's symmetry. For 107 bulk crystals with that warning, the HSE06 gaps were within 0.1 eV of VASP's. Its effect on the slabs is untested.", "warnings": ["VH₂ is taken to have no magnetic order, and so has no spin here, whether or not r²SCAN would give it a moment.", "Nothing tests how far the two crystals would react in time, or whether this interface could be grown. Other faces, endings or oxygen contents can give very different values."], "substrate": {"formula": "SrO", "space_group": "Fm-3m", "lattice_lengths_A": [5.149, 5.149, 5.149], "face": "(100)", "cells_in_the_ending": 1, "outer_planes_before_relaxing": "SrO, SrO at 2.6 Å", "on_the_relaxed_bare_face": "each element's outermost atom lies at a depth of 0.0 Å for Sr and 0.1 Å for O", "hse06_gap_eV": 4.77, "r2scan_rvv10_gap_without_spin_orbit_coupling_eV": 3.75, "spin_orbit_coupling_included": true, "bare_ionisation_energy_eV": 4.81, "bare_electron_affinity_eV": 0.04}, "film": {"formula": "VH2", "space_group": "Fm-3m", "lattice_lengths_A": [4.182, 4.182, 4.182], "face": "(111)", "cells_in_the_ending": 1, "outer_planes_before_relaxing": "H, V at 0.6 Å, H at 1.2 Å, H at 2.4 Å", "on_the_relaxed_bare_face": "each element's outermost atom lies at a depth of 0.0 Å for H and 0.8 Å for V", "note": "The lattice lengths are the unstrained crystal's, and the bare levels the strained film's.", "bare_work_function_eV": 4.46}, "fit": "5 cells of VH₂(111) on 3 of SrO(100), with [1-21] along [001], in 39.8 Å² and 102 atoms; the film is strained by +4.5% and +0.5% in the plane and −1.5% along its normal", "values": {"electron_barrier_eV": 1.62, "hole_barrier_eV": 3.15, "work_of_separation_J_per_m2": 0.66, "shortest_distance_across_A": 2.0, "interface_dipole_eV": 2.8}, "standard_errors": {}, "definitions": {"electron_barrier_eV": "The substrate's conduction edge less the Fermi level.", "hole_barrier_eV": "The Fermi level less the substrate's valence edge.", "work_of_separation_J_per_m2": "The energy to part the interface into two relaxed slabs, with the film still strained.", "shortest_distance_across_A": "The shortest distance between an atom of the substrate and one of the film.", "interface_dipole_eV": "How far joining raises the film's levels against the substrate's, from where a common vacuum level puts them."}, "search": ["the learned potential PET-MAD, with D3's dispersion, relaxed 32 placings, and has a work of separation of 0.80 J/m² for this one", "SrO ends, before relaxing and in one cell of its face, in SrO, SrO at 2.6 Å", "VH₂ ends, before relaxing and in one cell of its face, in H, V at 0.6 Å, H at 1.2 Å, H at 2.4 Å"], "other_endings": [], "bonding": "shortest distance across 2.00 Å (V–O, the film's atom first); contacts within 1.17 times their covalent radii and 0.7 Å of both atoms' shortest: V–O 2.5 per nm² at 2.00 Å, H–Sr 7.5 per nm² at 2.43–2.61 Å, V–Sr 5.0 per nm² at 3.18 Å", "structure": {"cell_A": [[3.641, 3.641, 0.0], [-7.282, 3.641, 0.0], [0.0, 0.0, 40.32]], "symbols": "Sr O Sr O Sr O Sr O Sr O Sr O Sr O Sr O Sr O Sr O Sr O Sr O Sr O Sr O Sr O Sr O Sr O Sr O Sr O Sr O Sr O H V H H V H H V H H V H H V H H V H H V H H V H H V H H V H H V H H V H H V H H V H H V H H V H H V H H V H H V H H V H", "substrate_atoms": 42, "positions_from_the_learned_potential_A": [[-3.64, 3.64, 7.08], [-1.82, 5.46, 7.15], [-1.82, 5.46, 9.63], [-3.64, 3.64, 9.63], [-3.64, 3.64, 12.21], [-1.82, 5.46, 12.21], [-1.82, 5.46, 14.79], [-3.64, 3.64, 14.79], [-3.64, 3.64, 17.36], [-1.82, 5.46, 17.36], [-1.82, 5.46, 19.94], [-3.6, 3.6, 19.98], [-3.69, 3.67, 22.56], [-1.77, 5.42, 22.34], [3.64, 3.64, 7.08], [-5.46, 5.46, 7.15], [1.82, 1.82, 9.63], [-0.0, 0.0, 9.63], [0.0, 0.0, 12.21], [1.82, 1.82, 12.21], [1.82, 1.82, 14.79], [0.0, 0.0, 14.79], [0.0, 0.0, 17.36], [-5.46, 5.46, 17.36], [-5.46, 5.46, 19.94], [-0.04, 0.04, 19.98], [-3.61, 7.23, 22.56], [1.78, 1.87, 22.34], [-0.0, 3.64, 7.08], [-1.82, 1.82, 7.15], [-1.82, 1.82, 9.63], [-0.0, 3.64, 9.63], [-0.0, 3.64, 12.21], [-1.82, 1.82, 12.21], [-1.82, 1.82, 14.79], [-0.0, 3.64, 14.79], [-0.0, 3.64, 17.36], [-1.82, 1.82, 17.36], [-1.82, 1.82, 19.85], [0.0, 3.64, 19.96], [0.0, 3.64, 22.56], [-1.77, 1.88, 23.11], [2.48, 3.93, 33.24], [1.27, 2.71, 32.5], [0.76, 4.4, 32.03], [1.26, 2.72, 30.77], [0.76, 4.41, 30.2], [2.44, 3.91, 29.65], [0.74, 4.38, 28.38], [2.42, 3.94, 27.82], [1.2, 2.69, 27.26], [2.4, 3.94, 25.97], [1.24, 2.6, 25.49], [0.62, 4.26, 24.82], [-3.34, 2.47, 33.24], [-0.92, 4.9, 32.5], [-5.06, 2.94, 32.03], [-0.92, 4.91, 30.77], [-5.07, 2.95, 30.2], [-3.38, 2.45, 29.65], [-5.04, 2.96, 28.41], [-3.34, 2.43, 27.82], [-0.95, 4.85, 27.26], [-3.34, 2.4, 25.97], [-1.04, 4.88, 25.49], [-5.13, 2.99, 24.88], [-0.43, 3.2, 33.24], [-1.64, 1.98, 32.5], [-2.15, 3.67, 32.03], [-1.65, 1.99, 30.77], [-2.15, 3.68, 30.2], [-0.47, 3.18, 29.65], [-2.14, 3.66, 28.39], [-0.49, 3.15, 27.78], [-1.71, 1.94, 27.14], [-0.53, 3.11, 25.94], [-1.72, 1.92, 25.06], [-2.3, 3.74, 24.78], [-5.53, 4.66, 33.24], [-6.74, 3.44, 32.5], [0.03, 1.48, 32.03], [-6.75, 3.45, 30.77], [0.03, 1.49, 30.2], [-5.57, 4.64, 29.65], [0.02, 1.5, 28.39], [-5.57, 4.67, 27.89], [-6.79, 3.42, 27.39], [-5.56, 4.61, 26.1], [-3.18, 7.03, 25.67], [0.11, 1.33, 24.78], [-2.61, 5.39, 33.24], [-3.83, 4.17, 32.5], [-4.34, 5.85, 32.03], [-3.84, 4.18, 30.77], [-4.34, 5.86, 30.2], [-2.65, 5.36, 29.65], [-4.33, 5.89, 28.41], [-2.62, 5.36, 27.89], [-3.87, 4.14, 27.39], [-2.67, 5.36, 26.1], [-3.89, 4.1, 25.67], [-4.29, 5.78, 24.88]], "relaxed_positions_A": [[-3.64, 3.64, 7.08], [-1.82, 5.46, 7.15], [-1.82, 5.46, 9.63], [-3.64, 3.64, 9.63], [-3.64, 3.64, 12.21], [-1.82, 5.46, 12.21], [-1.82, 5.46, 14.79], [-3.64, 3.64, 14.79], [-3.64, 3.64, 17.36], [-1.82, 5.46, 17.36], [-1.81, 5.47, 19.92], [-3.59, 3.61, 19.94], [-3.67, 3.71, 22.55], [-1.75, 5.45, 22.31], [3.64, 3.64, 7.08], [-5.46, 5.46, 7.15], [1.82, 1.82, 9.63], [-0.0, 0.0, 9.63], [0.0, 0.0, 12.21], [1.82, 1.82, 12.21], [1.82, 1.82, 14.79], [0.0, 0.0, 14.79], [0.0, 0.0, 17.36], [-5.46, 5.46, 17.36], [-5.45, 5.47, 19.92], [-0.03, 0.05, 19.94], [-3.57, 7.25, 22.55], [1.81, 1.89, 22.31], [-0.0, 3.64, 7.08], [-1.82, 1.82, 7.15], [-1.82, 1.82, 9.63], [-0.0, 3.64, 9.63], [0.0, 3.64, 12.21], [-1.82, 1.82, 12.21], [-1.82, 1.82, 14.79], [0.0, 3.64, 14.79], [0.0, 3.64, 17.36], [-1.82, 1.82, 17.36], [-1.81, 1.83, 19.89], [0.01, 3.65, 19.94], [0.02, 3.66, 22.56], [-1.76, 1.88, 23.08], [2.45, 3.88, 33.28], [1.23, 2.66, 32.55], [0.72, 4.35, 32.07], [1.22, 2.67, 30.81], [0.72, 4.36, 30.24], [2.41, 3.86, 29.69], [0.71, 4.35, 28.42], [2.39, 3.9, 27.84], [1.17, 2.66, 27.31], [2.4, 3.92, 26.0], [1.23, 2.59, 25.57], [0.6, 4.25, 24.84], [-3.38, 2.42, 33.28], [-0.95, 4.85, 32.55], [-5.1, 2.89, 32.07], [-0.96, 4.86, 30.81], [-5.1, 2.9, 30.24], [-3.42, 2.4, 29.69], [-5.08, 2.92, 28.44], [-3.39, 2.39, 27.84], [-0.99, 4.81, 27.31], [-3.36, 2.4, 26.0], [-1.05, 4.87, 25.57], [-5.15, 2.96, 24.86], [-0.47, 3.15, 33.28], [-1.68, 1.94, 32.55], [-2.19, 3.62, 32.07], [-1.69, 1.94, 30.81], [-2.19, 3.63, 30.24], [-0.51, 3.13, 29.69], [-2.18, 3.62, 28.43], [-0.52, 3.12, 27.83], [-1.74, 1.91, 27.16], [-0.54, 3.1, 25.97], [-1.73, 1.91, 25.08], [-2.32, 3.73, 24.78], [-5.56, 4.61, 33.28], [-6.78, 3.39, 32.55], [-0.0, 1.43, 32.07], [-6.79, 3.4, 30.81], [-0.01, 1.45, 30.24], [-5.6, 4.59, 29.69], [-0.02, 1.46, 28.43], [-5.6, 4.63, 27.91], [-6.82, 3.39, 27.42], [-5.59, 4.59, 26.12], [-3.17, 6.99, 25.7], [0.09, 1.33, 24.78], [-2.65, 5.34, 33.28], [-3.87, 4.12, 32.55], [-4.37, 5.8, 32.07], [-3.87, 4.13, 30.81], [-4.38, 5.81, 30.24], [-2.69, 5.31, 29.69], [-4.37, 5.85, 28.44], [-2.66, 5.33, 27.91], [-3.9, 4.1, 27.42], [-2.69, 5.33, 26.12], [-3.93, 4.1, 25.7], [-4.32, 5.77, 24.86]], "largest_force_eV_per_A": 0.04}, "run_times": ["structure search with the learned potential PET-MAD and D3 (102 atoms): 175 s on 16 vCPUs (AMD EPYC).", "r²SCAN+rVV10 potentials and edges of a bulk crystal in our DFT code (2 atoms): 6 s on 16 vCPUs (Intel Xeon).", "HSE06 band edges of a bulk crystal in our DFT code (2 atoms): 6 s on 16 vCPUs (Intel Xeon).", "r²SCAN+rVV10 relaxation of a slab in our DFT code, 3 runs (42 to 102 atoms): 27 to 160 s each on 16 vCPUs (AMD EPYC).", "r²SCAN+rVV10 single point of a slab in our DFT code, 3 runs (42 to 102 atoms): 24 to 122 s each on 16 vCPUs (AMD EPYC)."]}